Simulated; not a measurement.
{"material": "amorphous Al₅₇Si₃₅Ti₈ oxide", "family": "silicate, aluminate and oxynitride glasses", "design": {"Al": 57, "Mg": 0, "Sr": 0, "La": 0, "Y": 0, "Sc": 0, "Ta": 0, "Ti": 8, "nitrogen": 0}, "nominal_atomic_percent": {"Al": 20.99, "Si": 12.89, "Ti": 2.95, "O": 63.17}, "method": "One small cell of this glass, which a learned potential quenched from the melt. r²SCAN in the DFT code relaxed the atoms without spin, in a cell whose volume the potential had set, and HSE06 was run on the result. A gap lies between a cell's highest filled and lowest empty levels at Γ, so tail and defect states count. The formation energy is from the elements' crystals and O₂ and N₂ molecules, with no correction. The quench is many orders of magnitude faster than any real melt's, and the glass has no hydrogen or pores, so a deposited film may be denser or lighter. This composition may crystallise or unmix when it is really melted.", "check_against_measurements": "None of these values has been checked against measurements.", "atoms_in_the_cell": {"Al": 16, "O": 50, "Si": 11, "Ti": 2}, "shows_crystalline_order": false, "formation_energy_ev_per_atom": -3.032, "r2scan_gap_ev": 3.423, "hse06_gap_ev": 4.853, "relaxation": {"converged": true, "steps": 10, "energy_change_ev": -0.091, "largest_force_left_ev_per_angstrom": 0.026}, "structure_from_the_learned_potential": {"cubic_cell_side_angstrom": 10.143, "positions_angstrom": {"Al": [[1.483, 9.104, 9.726], [8.01, 1.956, 6.066], [6.93, 7.272, 5.146], [1.585, 7.988, 2.616], [0.541, 8.412, 6.175], [3.007, 3.056, 5.78], [6.117, 8.757, 0.443], [5.716, 9.729, 5.735], [4.376, 8.064, 3.412], [4.105, 5.614, 5.665], [9.333, 6.947, 3.877], [3.691, 7.572, 0.477], [0.744, 5.124, 5.407], [5.957, 3.419, 7.206], [4.586, 1.75, 0.568], [6.095, 0.311, 8.473]], "O": [[3.027, 3.969, 2.789], [7.136, 7.828, 6.757], [7.313, 0.4, 5.438], [10.103, 4.33, 4.054], [1.65, 6.265, 2.86], [9.192, 2.225, 7.292], [8.017, 5.855, 4.358], [6.411, 1.727, 7.48], [2.222, 8.461, 1.082], [0.382, 6.888, 5.199], [9.602, 8.372, 7.524], [9.934, 7.857, 2.46], [3.773, 2.273, 9.22], [5.446, 0.259, 10.118], [2.51, 2.038, 4.38], [0.282, 9.721, 4.942], [2.463, 4.759, 5.487], [7.237, 4.968, 0.737], [9.031, 1.938, 4.45], [6.34, 4.163, 3.188], [8.98, 0.084, 2.394], [8.996, 4.177, 9.137], [6.498, 4.584, 8.324], [0.093, 4.624, 6.9], [3.569, 5.963, 1.128], [4.997, 9.388, 7.432], [4.087, 6.866, 6.897], [0.823, 2.382, 2.501], [7.129, 3.5, 5.701], [8.245, 8.274, 4.346], [2.19, 8.989, 6.446], [4.52, 3.815, 6.284], [2.532, 1.795, 6.888], [2.743, 8.832, 3.717], [8.482, 3.174, 2.198], [1.817, 0.502, 9.128], [7.339, 9.248, 8.87], [8.051, 6.67, 8.972], [5.893, 5.745, 5.33], [5.982, 2.653, 1.096], [4.004, 6.297, 3.783], [4.856, 8.295, 1.729], [1.184, 3.031, 8.732], [3.354, 1.573, 1.819], [4.315, 0.424, 5.168], [7.577, 8.353, 1.261], [9.97, 9.005, 0.125], [5.119, 7.696, 9.412], [5.612, 8.354, 4.611], [2.824, 8.09, 8.924]], "Si": [[6.998, 3.697, 1.738], [9.06, 8.897, 1.422], [2.34, 1.884, 8.539], [9.938, 3.488, 7.994], [6.879, 4.684, 4.592], [4.209, 7.993, 8.011], [8.1, 8.019, 8.046], [3.067, 5.553, 2.591], [2.435, 2.458, 2.774], [9.661, 2.975, 3.296], [7.67, 5.111, 9.3]], "Ti": [[8.807, 10.093, 4.198], [2.588, 0.067, 5.198]]}}, "structure_relaxed_by_dft": {"cubic_cell_side_angstrom": 10.143, "positions_angstrom": {"Al": [[1.493, 9.114, 9.76], [8.011, 1.951, 6.067], [6.95, 7.262, 5.106], [1.587, 7.991, 2.64], [0.523, 8.434, 6.166], [3.0, 3.053, 5.785], [6.104, 8.74, 0.446], [5.812, 9.588, 5.824], [4.381, 8.056, 3.403], [4.108, 5.609, 5.673], [9.348, 6.948, 3.872], [3.676, 7.545, 0.488], [0.746, 5.129, 5.414], [5.944, 3.411, 7.209], [4.582, 1.785, 0.572], [6.062, 0.343, 8.514]], "O": [[3.014, 3.968, 2.805], [7.028, 7.977, 6.695], [7.345, 0.381, 5.46], [10.099, 4.329, 4.058], [1.639, 6.269, 2.895], [9.189, 2.232, 7.286], [8.019, 5.871, 4.349], [6.404, 1.725, 7.485], [2.225, 8.465, 1.108], [0.382, 6.895, 5.204], [9.521, 8.393, 7.455], [9.938, 7.848, 2.45], [3.778, 2.27, 9.205], [5.442, 0.269, 0.019], [2.568, 2.014, 4.381], [0.322, 9.717, 4.898], [2.462, 4.754, 5.503], [7.252, 5.009, 0.712], [9.033, 1.936, 4.435], [6.358, 4.206, 3.166], [8.961, 0.065, 2.391], [8.99, 4.186, 9.121], [6.48, 4.566, 8.331], [0.082, 4.623, 6.89], [3.564, 5.948, 1.149], [4.967, 9.393, 7.501], [4.083, 6.876, 6.901], [0.835, 2.366, 2.523], [7.135, 3.501, 5.692], [8.273, 8.282, 4.364], [2.17, 9.009, 6.462], [4.518, 3.811, 6.272], [2.534, 1.769, 6.876], [2.766, 8.836, 3.722], [8.492, 3.206, 2.184], [1.832, 0.492, 9.114], [7.307, 9.257, 8.878], [7.997, 6.671, 8.853], [5.916, 5.746, 5.355], [5.989, 2.699, 1.073], [4.002, 6.287, 3.799], [4.85, 8.289, 1.723], [1.192, 3.029, 8.706], [3.351, 1.579, 1.811], [4.376, 0.308, 5.246], [7.576, 8.321, 1.257], [9.96, 9.018, 0.116], [5.101, 7.668, 9.432], [5.649, 8.338, 4.556], [2.804, 8.06, 8.949]], "Si": [[7.012, 3.737, 1.71], [9.053, 8.885, 1.413], [2.34, 1.878, 8.531], [9.936, 3.488, 7.989], [6.888, 4.685, 4.589], [4.194, 7.985, 8.04], [8.034, 8.058, 8.001], [3.05, 5.551, 2.607], [2.446, 2.453, 2.786], [9.666, 2.979, 3.282], [7.668, 5.117, 9.266]], "Ti": [[8.84, 10.1, 4.194], [2.654, 0.071, 5.232]]}}, "run_times": ["a learned potential's quench at 7 K/ps in LAMMPS, 4 melts to a run, 4 runs (399 to 402 atoms): 3,644 to 6,114 s each on 4 vCPUs (AMD EPYC).", "a learned potential's quench of 6 small cells in LAMMPS (79 atoms): 230 s on 4 vCPUs (AMD EPYC).", "r²SCAN relaxation, 6 runs (76 to 84 atoms): 15 to 84 s each on 16 vCPUs (AMD EPYC, Intel Xeon).", "r²SCAN single point, 6 runs (76 to 84 atoms): 7 to 9 s each on 16 vCPUs (AMD EPYC, Intel Xeon).", "HSE06 single point, 6 runs (76 to 84 atoms): 18 to 36 s each on 16 vCPUs (Intel Xeon)."]}